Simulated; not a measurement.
{"formula": "ScInGe", "space_group": "Cmcm", "property": "Bader charges", "method": {"name": "r²SCAN, with Bader's analysis of the density", "program": "our DFT code", "known_error": "In our tests on over 100 crystals, our DFT code's and VASP's mean charges of an element differed by 0.01 e in the median, and by about 0.3 e at most, in perchlorates, where our DFT code's match a calculation with all the electrons."}, "notes": ["A Bader charge is not an oxidation state: in a salt it's usually smaller, and in an alloy it also counts how the atoms share the space.", "Our own script averages the atoms' charges, and gives any maximum of the density on a bond between two like atoms of a non-metal or metalloid to those atoms.", "Electrons between the atoms, as in an electride, count as an atom's unless the density has a maximum there."], "values": {"mean_charges_e": {"Sc": 1.49, "In": -0.12, "Ge": -1.36}, "mean_basin_volumes_Å3": {"Sc": 12.5, "In": 22.8, "Ge": 27.1}}, "structure": {"cell": {"a": 4.173, "b": 10.431, "c": 5.734}, "sites": [["Sc", "4c", 0, 0.3206, 0.25], ["In", "4a", 0, 0, 0], ["Ge", "4c", 0, 0.6428, 0.25]], "relaxed_in": "r²SCAN", "starting_structure": "a guess, made by putting other elements into a known structure and scaling its cell"}, "ground_state": {"method": "r²SCAN", "program": "our DFT code", "energy_above_hull_meV_per_atom": 133, "magnetic_order": "none"}, "run_times": {"this_property": ["Our DFT code, r²SCAN single point with Bader charges (6 atoms, 756 k-points): 13 s on 4 vCPUs (AMD EPYC)."]}}